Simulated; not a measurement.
{"formula": "AuSe2O5", "space_group": "C2/c", "property": "Bader charges", "method": {"name": "r²SCAN+rVV10, with Bader's analysis of the density", "program": "our DFT code", "known_error": "In our tests on over 100 crystals, our DFT code's and VASP's mean charges of an element differed by 0.01 e in the median, and by about 0.3 e at most, in perchlorates, where our DFT code's match a calculation with all the electrons."}, "notes": ["A Bader charge is not an oxidation state: in a salt it's usually smaller, and in an alloy it also counts how the atoms share the space.", "Our own script averages the atoms' charges, and gives any maximum of the density on a bond between two like atoms of a non-metal or metalloid to those atoms.", "The values leave out spin–orbit coupling.", "The remaining notes are on the crystal's structure and ground state.", "Without a U, the gap in r²SCAN+rVV10 of a compound with moments on an open d shell can be several times too narrow.", "r²SCAN+rVV10 can choose the wrong magnetic order, or give one to a crystal that really has none."], "values": {"mean_charges_e": {"Au": 0.98, "Se": 2.12, "O": -1.04}, "mean_basin_volumes_Å3": {"Au": 20.6, "Se": 14.3, "O": 13.9}}, "structure": {"cell": {"a": 12.244, "b": 5.807, "c": 7.086, "beta": 108.6}, "sites": [["Au", "4a", 0, 0, 0], ["Se", "8f", 0.1417, 0.4188, 0.326], ["O", "4e", 0, 0.5493, 0.25], ["O", "8f", 0.1324, 0.2423, 0.511], ["O", "8f", 0.1332, 0.2438, 0.1329]], "relaxed_in": "r²SCAN+rVV10", "starting_structure": "a guess, made by putting other elements into another crystal's structure, and relaxing or resizing it with learned potentials"}, "ground_state": {"method": "r²SCAN+rVV10", "program": "our DFT code", "energy_above_hull_meV_per_atom": 56, "magnetic_order": "antiferromagnetic"}, "run_times": {"this_property": ["Our DFT code, r²SCAN+rVV10 single point with Bader charges (32 atoms, 105 k-points, spin-polarised): 55 s on 16 vCPUs (AMD EPYC)."]}}